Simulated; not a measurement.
{"what": "One Ar atom of 15 eV hits bare amorphous Al₂O₃, along the normal, as an ion from a plasma would", "aimed_at": "a point 0.1 Å from the middle of the widest gap between the top atoms", "series": "Other records change one of the energy, the projectile, the angle, the aim and the surface.", "method": "Born–Oppenheimer dynamics on r²SCAN forces from plane-wave PAW DFT in VASP, at a cutoff of 400 eV, with the PAW files Al_GW, O_GW_new, H_GW and Ar_GW, the Γ point, Gaussian smearing of 0.08 eV and no dipole correction. Our script moved the atoms by velocity Verlet, with a varying time step. The slab was relaxed in r²SCAN, to forces of 0.03 eV/Å, and starts at rest, with no thermal or zero-point motion. The Ar arrives as a neutral atom with 15 eV far from the surface, and stands for an ion that has been neutralised on its way in. The atoms at the slab's back are on weak springs, with friction and a mass of at least 16 daltons, so that they take up the shock as a deep solid would. Atoms over 6.0 Å to the side of the first contact have a weaker friction, which takes up what would have spread sideways, unless the projectile has touched them or they're off their sites. Spin-polarised states are tried as atoms come loose. They're also tried every 70 steps while a bond is broken. If a trial's state is lower, and the atom or group that gains the moment is loose, that gets the difference back as motion, having been pulled back by too high a state. Otherwise the difference is lost. Whatever comes clear of the slab is taken out of the cell, and its energy is corrected for the rest of its way by calculating it and the slab apart. The run ends 60 fs after the last atom had 1 eV or was on its way out, or at a limit of time or steps. It goes on for up to 510 fs after the hardest collision while a halogen, or a projectile heavier than He, is driven in and most of the energy is potential, since it may then rebound. If a bond has changed, an atom other than H is over 2 Å from its place, or the slab has gained or lost an atom, it's then relaxed with its back held, which is a sudden quench.", "surface": "The slab was cut from a glass that the learned potential PET-MAD-S 1.6 quenched from the melt, and that r²SCAN+rVV10 relaxed to zero stress. Its lower part is held, and carries three split water molecules. That potential placed the water, and annealed the slab, and r²SCAN+rVV10 then chose among several forms. This is one patch of 1.1 nm² of one glass, whose sites differ from each other and from other patches'. For this impact it was repeated sideways, to 2 times the area. The cell is Al₇₂O₁₁₄H₁₂, over 222 Å², and 10.1 Å thick. Here only 60 atoms count as its back, and the rest are free.", "known_errors": "This is one trajectory, and no yield or mean. The first collision changes smoothly with the aim and the energy, but what leaves and what damage stays can change wholly with a shift of a few tenths of an Å, as a real surface's vibrations would bring. The surface is undamaged, where one under a plasma is soon disordered. The electrons stay in their ground state, so an ion's neutralisation energy and any heating of the electrons are left out. Along the part of its path that lies no more than 1 Å outside the slab, Lindhard and Scharff's formula puts the projectile's loss to them at 0.9 eV (6% of its energy), which is only a rough guide for so slow an atom, and ignores the slab's gap, which should lessen it. The usual cells' sizes and frictions were tested with the learned potential NEP89 and a ZBL repulsion, on 780 impacts of Ar at 25 to 75 eV on 13 surfaces, against cells of about 800 to 1,500 atoms, which for the amorphous ones were wider but no deeper. The projectile's fate was the same in 97%, and the energy that it kept differed by a mean 0.4% of the impact's. Where either cell lost an atom off its top, both lost as many in about 70%. The counts of broken bonds differed by 28% of their mean. This sort of impact hasn't been checked against measurements.", "depths": "Depths count down from the host's top, which is the highest atom of its own elements in the slab at rest, outside any loose molecule, and are negative above that. Bonds are judged by distance.", "first_atoms_near_the_line_of_flight_in_r²SCAN": [{"atom": "O", "depth_Å": 1.58, "off_the_line_by_Å": 0.6, "bonded_to": "3 Al", "its_shortest_bond_Å": 1.78, "Bader_charge_e": -1.67}, {"atom": "Al", "depth_Å": 1.72, "off_the_line_by_Å": 1.78, "bonded_to": "4 O", "its_shortest_bond_Å": 1.7, "Bader_charge_e": 2.48}, {"atom": "Al", "depth_Å": 2.24, "off_the_line_by_Å": 1.63, "bonded_to": "4 O", "its_shortest_bond_Å": 1.76, "Bader_charge_e": 2.48}, {"atom": "O", "depth_Å": 6.1, "off_the_line_by_Å": 1.98, "bonded_to": "3 Al", "its_shortest_bond_Å": 1.74, "Bader_charge_e": -1.66}], "outcome_in_r²SCAN": "The Ar is reflected, and keeps 2.54 eV (17.0% of its energy). Nothing else leaves within 252 fs. Once relaxed, atoms of the slab that have moved by over 1 Å: none. The furthest move is 0.56 Å. Bonds between its remaining atoms that are broken: none. New ones: 1 Al–O (2.17 Å). That is only a rearrangement, within 0.2 eV of the untouched slab's energy.", "the_trajectory_in_r²SCAN": {"fs": 252, "steps": 95, "the_projectile's_greatest_depth_Å": 1.04, "its_closest_approaches_Å": {"Al": 2.23, "O": 1.84}, "what_came_clear": [{"what": "Ar", "through": "the top", "clear_after_fs": 192, "kinetic_energy_far_away_eV": 2.54, "degrees_from_the_normal": 9, "turned_by_degrees": 171, "cost_of_the_rest_of_its_way_when_taken_out_eV": 0.02}], "greatest_kinetic_energy_of_one_of_the_slab's_atoms_eV": {"Al": {"in_the_trajectory": 0.7, "from_a_head-on_collision_of_two_free_atoms": 14.44}, "O": {"in_the_trajectory": 4.66, "from_a_head-on_collision_of_two_free_atoms": 12.25}}, "where_the_energy_is_at_the_end_eV": {"the_motion_of_all_that_left": 2.54, "the_motion_of_all_that_stayed": 4.11, "potential_energy": 4.57, "taken_up_by_friction": 3.99, "lost_by_the_total's_error": -0.22}, "some_steps": {"columns": ["fs", "the projectile's depth, Å", "its kinetic energy, eV", "its nearest atom, Å", "the slab's kinetic energy, eV", "the potential energy, eV"], "rows": [[1.3, -1.74, 15.03, "O 3.37", 0.0, -0.03], [8.9, -1.09, 14.88, "O 2.73", 0.0, 0.12], [16.7, -0.44, 13.28, "O 2.14", 0.09, 1.62], [25.7, 0.19, 6.7, "O 1.84", 2.72, 5.6], [42.9, 0.79, 1.93, "Al 2.27", 4.84, 8.28], [77.6, 1.0, 0.27, "Al 2.46", 4.73, 10.07], [110.6, 0.39, 1.54, "O 2.54", 5.25, 7.93], [131.6, -0.25, 2.36, "O 2.69", 4.85, 7.11], [149.6, -0.86, 2.58, "O 3.21", 5.15, 6.19], [167.6, -1.49, 2.6, "O 3.60", 5.49, 5.43], [185.6, -2.12, 2.57, "O 3.95", 5.69, 4.81], [227.6, null, null, null, 4.93, 4.34]]}}, "the_hardest_collision": {"about": "The step with the greatest force on the projectile, before anything had left. Its potential energy counts from the slab at rest and the projectile far away, and is a single point in each method on r²SCAN's structures.", "fs": 25.7, "depth_Å": 0.19, "nearest_atom": "O", "distance_Å": 1.84, "r²SCAN_force_eV_per_Å": 15.4, "the_projectile's_kinetic_energy_eV": 6.7, "potential_energy_eV": {"r²SCAN": 5.6, "r²SCAN+rVV10": 5.44, "PBEsol": 5.28, "RPBE": 6.16}, "the_methods'_spread": "0.88 eV, which is 6% of the impact's energy"}, "afterwards": {"about": "The slab was relaxed in r²SCAN to forces of 0.07 eV/Å, which can leave a few tenths of an eV of strain. The lasting energy is that of this slab, and of each atom or group that was taken out, relaxed and at rest, over the untouched slab's and the free projectile's. The other methods' are single points on r²SCAN's structures.", "lasting_energy_eV (negative is downhill)": {"r²SCAN": 0.01, "r²SCAN+rVV10": 0.02, "PBEsol": -0.02, "RPBE": -0.04}, "methods_on_its_sign": "too near zero to tell"}, "starting_structure": {"about": "36 atoms at and beneath the first contact, relaxed in r²SCAN. All places are in Cartesian Å, with x and y from the aim, and z from the host's top. The line of flight crosses x = y = 0 at z = -0.49.", "cell": [[10.29, 10.699, 0.0], [-10.437, 10.699, 0.0], [0.0, 0.0, 24.1]], "r²SCAN_gap_on_these_k-points_eV": 4.3, "atoms": ["O 3.11 2.57 -0.64", "O 3.08 -0.71 -0.84", "Al 2.13 4.06 -0.93", "O -2.06 -2.46 -1.05", "Al 3.14 0.95 -1.16", "O 0.50 2.99 -1.18", "O -2.63 2.20 -1.23", "Al -2.80 -3.99 -1.30", "O 0.77 -2.50 -1.46", "O -0.58 0.14 -1.58", "Al -3.20 3.72 -1.69", "Al -0.74 -1.63 -1.72", "Al -0.46 4.39 -1.72", "O 4.78 1.20 -1.85", "Al 2.28 -1.73 -1.92", "Al 0.34 1.59 -2.24", "Al 1.39 -4.01 -2.23", "Al -2.08 0.97 -2.25", "O 3.04 -3.30 -2.26", "O 2.01 1.11 -2.64", "O -3.24 -0.18 -2.85", "O -1.01 1.81 -3.39", "Al -2.98 -2.00 -3.40", "O -0.38 4.29 -3.44", "O -1.11 -1.82 -3.50", "O 1.68 -1.31 -3.60", "O 4.21 -0.29 -3.89", "O 0.77 -3.96 -3.90", "Al 2.52 0.16 -4.06", "Al 0.38 -2.25 -4.39", "Al -1.57 3.28 -4.48", "O 2.04 0.90 -5.54", "O -0.44 2.49 -5.90", "Al 1.30 2.50 -5.96", "O 0.45 -1.93 -6.10", "O -1.56 -0.31 -6.59"]}, "run_times": ["r²SCAN relaxation in VASP (198 atoms): 1,789 s on 32 vCPUs (AMD EPYC).", "single points of a free atom or molecule in VASP, in several spin states (r²SCAN) (1 atoms): 32 s on 16 vCPUs (AMD EPYC).", "a leg of a r²SCAN trajectory in VASP, 2 runs (199 atoms): 3,607 to 7,356 s each on 32 vCPUs (AMD EPYC).", "single points in VASP (r²SCAN, r²SCAN+rVV10, PBEsol, RPBE), 3 runs (198 to 199 atoms): 389 to 621 s each on 32 vCPUs (AMD EPYC, Intel Xeon).", "single points of a free atom or molecule in VASP, in several spin states (r²SCAN, r²SCAN+rVV10, PBEsol, RPBE) (1 atoms): 54 s on 16 vCPUs (AMD EPYC).", "r²SCAN relaxation in VASP, after an impact (198 atoms): 2,464 s on 32 vCPUs (AMD EPYC).", "r²SCAN single point in VASP, with Bader's charges by critic2 (198 atoms): 412 s on 32 vCPUs (AMD EPYC)."]}